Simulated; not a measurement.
{"material": "Pnnm NiSb₂(010) on I-4 Cu₂ZnSnS₄(001)", "family": "metals on semiconductors and insulators", "design": {"substrate": "Cu2ZnSnS4", "film": "NiSb2", "fit": 1}, "method": "One abrupt interface between two stoichiometric slabs in vacuum, at 0 K, with the film strained to the substrate. Indices are on the axes of each space group's standard setting. Each crystal was relaxed beforehand in r²SCAN+rVV10 in VASP. The learned potential PET-MAD ranked its faces and endings, and with D3 chose the arrangement, and but for magnetic metals and some other magnets set the film's thinning and inner displacements and each slab's far face, which DFT holds as they are. r²SCAN+rVV10 in our DFT code (PAW, 480 eV, dipole correction) relaxed up to 6 Å on each side of the interface, and the same atoms of each slab alone, for up to three pairs of endings. The values are those of the pair with the highest work of separation less the cost of its two cuts, which is the potential's less what the bare slabs gain in DFT. Band edges are those of the unstrained bulk crystals in HSE06, plus any spin–orbit shift from r²SCAN in VASP, lined up by the atoms' potentials in each slab's middle, and followed to the interface along any field there.", "check_against_measurements": {"summary": "The barriers were compared with published measurements on 249 pairs, whatever face was measured and with a pair's two barriers related by its measured gap, and were 0.45 eV off for electrons and 0.53 for holes (root mean square), with the largest misses on wide gaps. Their differences between two substrates under one metal beat predicting none, though for electrons only narrowly without the gaps of over 5 eV, but those between two metals on one substrate didn't: they were 0.44 eV off against 0.38, though 70% of those measured at 0.2 eV or more had the right sign. The works were compared with those of 62 pairs, mostly from liquid drops on ceramics or glass and then raised by 28% (the median by which the solid metals' calculated surface energies exceed their liquids' measured surface tensions), and were 0.76 J/m² too high on average, most of all on nitrides, SiC and diamond, and their differences were worse than predicting none (1.04 against 0.54 J/m²). The dipole is unchecked. Where two metals' barriers were calculated to differ by 0.65 eV or more, the measured difference was typically a third of that, so a ranking of metals is the calculation's, and may not hold in real contacts. The 25 electron barriers that were calculated at 0.6 eV or less, with 1.5 eV or more for holes, were 0.5 eV too low on average. About a fifth of the library was added after this comparison: most of its magnets, ordered alloys and semimetals, every crystal of over 24 atoms, and those with Pr, Nd or a noble gas. Eleven electron barriers with those metals, seven of them Cr's, were then 0.77 eV off, or 0.43 without Cr on BN, which was 2.2 eV too low. Three more were stopped unfinished.", "properties": {"electron barrier": {"bar": "missed, with an error in a change of substrate of 0.63 eV, against a bar of 0.40 and 1.31 for predicting no change", "least_change_taken_as_resolved": "0.65 eV"}, "hole barrier": {"bar": "missed, with an error in a change of substrate of 0.80 eV, against a bar of 0.40 and 1.71 for predicting no change", "least_change_taken_as_resolved": "0.8 eV"}}, "failed": {"a barrier's change between two metals on one substrate": "an error of 0.44 eV, against a bar of 0.40 and 0.38 for predicting no change", "work of separation": "an error in a change of 1.04 J/m², against a bar of 0.45 and 0.54 for predicting no change"}}, "warnings": ["Nothing tests how far the two crystals would react in time, or whether this interface could be grown. Other faces, endings or oxygen contents can give very different values."], "caution": "Some of these results are doubtful; see the notes after them.", "substrate": {"formula": "Cu2ZnSnS4", "space_group": "I-4", "lattice_lengths_A": [5.396, 5.396, 10.769], "face": "(001)", "cells_in_the_ending": 2, "outer_planes_before_relaxing": "CuSn, S₄ at 1.4 Å, Cu₂Zn₂ at 2.7 Å", "on_the_relaxed_bare_face": "each element's outermost atom lies at a depth of 0.0 Å for Sn, 1.0 Å for Cu, 1.2 Å for S and 2.4 Å for Zn", "hse06_gap_eV": 1.33, "r2scan_rvv10_gap_without_spin_orbit_coupling_eV": 0.49, "spin_orbit_coupling_included": true, "bare_ionisation_energy_eV": 5.73, "bare_electron_affinity_eV": 4.4}, "film": {"formula": "NiSb2", "space_group": "Pnnm", "lattice_lengths_A": [5.172, 6.294, 3.848], "face": "(010)", "cells_in_the_ending": 1, "outer_planes_before_relaxing": "Sb, Ni at 0.9 Å, Sb at 1.8 Å", "on_the_relaxed_bare_face": "each element's outermost atom lies at a depth of 0.0 Å for Sb and 1.1 Å for Ni", "note": "The lattice lengths are the unstrained crystal's, and the bare levels the strained film's.", "bare_work_function_eV": 4.78}, "fit": "6 cells of NiSb₂(010) on 4 of Cu₂ZnSnS₄(001), with [001] along [110], in 116.5 Å² and 232 atoms; the film is strained by −0.9% and −1.6% in the plane and +1.2% along its normal", "values": {"electron_barrier_eV": 0.69, "hole_barrier_eV": 0.64, "work_of_separation_J_per_m2": 0.92, "shortest_distance_across_A": 2.45, "interface_dipole_eV": -0.31}, "standard_errors": {}, "definitions": {"electron_barrier_eV": "The substrate's conduction edge less the Fermi level.", "hole_barrier_eV": "The Fermi level less the substrate's valence edge.", "work_of_separation_J_per_m2": "The energy to part the interface into two relaxed slabs, with the film still strained.", "shortest_distance_across_A": "The shortest distance between an atom of the substrate and one of the film.", "interface_dipole_eV": "How far joining raises the film's levels against the substrate's, from where a common vacuum level puts them."}, "search": ["the learned potential PET-MAD, with D3's dispersion, relaxed 32 placings of 2 pairs of endings, and has a work of separation of 0.90 J/m² for this one", "Cu₂ZnSnS₄(001) is made neutral by a partly filled outer plane, and ends, before relaxing and in 2 cells of its face, in CuSn, S₄ at 1.4 Å, Cu₂Zn₂ at 2.7 Å", "NiSb₂ ends, before relaxing and in one cell of its face, in Sb, Ni at 0.9 Å, Sb at 1.8 Å"], "other_endings": ["in the same DFT with Cu₂ZnSnS₄ ending in CuZn, S₄ at 1.3 Å, Cu₂Sn₂ at 2.7 Å, which ranks 0.29 J/m² behind: electron barrier 0.74 eV, hole barrier 0.59 eV, dipole −0.27 eV and work of separation 0.66 J/m², with a bare ionisation energy of 5.64 eV for Cu₂ZnSnS₄ and Ni–Zn nearest across (its joined cell's furthest atom, of Cu, moved 0.62 Å; less sure, for charge in r²SCAN's own bands and a rearranged bare slab)"], "bonding": "shortest distance across 2.45 Å (Sb–S, the film's atom first); contacts within 1.17 times their covalent radii and 0.7 Å of both atoms' shortest: Sb–S 4.3 per nm² at 2.45–2.76 Å, Ni–Sn 1.7 per nm² at 2.53–2.55 Å, Sb–Cu 3.4 per nm² at 2.55–2.88 Å, Ni–Cu 0.9 per nm² at 2.88 Å, Sb–Sn 2.6 per nm² at 3.03–3.16 Å", "structure": {"cell_A": [[5.396, 5.396, 0.0], [-10.792, 10.792, 0.0], [0.0, 0.0, 53.76]], "symbols": "Cu Sn S S S S Cu Zn Cu Zn S S S S Cu Sn Cu Sn S S S S Cu Zn Cu Zn S S S S Cu Sn Cu Sn S S S S Cu Zn Cu Zn S S S S Cu Sn Cu Sn S S S S Cu Zn Cu Zn S S S S Cu Sn Cu Sn S S S S Cu Zn Cu Zn S S S S Cu Sn Cu Sn S S S S Cu Zn Cu Zn S S S S Cu Sn Cu Sn S S S S Cu Zn Cu Zn S S S S Cu Sn Cu Sn S S S S Cu Zn Cu Zn S S S S Cu Sn Cu Sn S S S S Cu Zn Cu Zn S S S S Cu Sn Cu Sn S S S S Cu Zn Cu Zn S S S S Cu Sn Sb Ni Sb Sb Ni Sb Sb Ni Sb Sb Ni Sb Sb Ni Sb Sb Ni Sb Sb Ni Sb Sb Ni Sb Sb Ni Sb Sb Ni Sb Sb Ni Sb Sb Ni Sb Sb Ni Sb Sb Ni Sb Sb Ni Sb Sb Ni Sb Sb Ni Sb Sb Ni Sb Sb Ni Sb Sb Ni Sb Sb Ni Sb Sb Ni Sb Sb Ni Sb Sb Ni Sb", "substrate_atoms": 160, "positions_from_the_learned_potential_A": [[-0.12, 2.83, 8.2], [-2.01, 4.81, 7.28], [1.45, 4.24, 8.4], [-1.2, 6.82, 8.48], [-4.05, 4.08, 8.5], [3.94, 6.59, 8.4], [0.04, 0.1, 9.67], [-2.72, 8.12, 9.57], [-0.03, 5.34, 9.73], [2.62, 7.96, 9.66], [4.02, 4.16, 11.02], [-3.95, 6.68, 11.07], [-1.45, 4.07, 11.09], [1.37, 6.59, 11.11], [2.74, 5.36, 12.45], [-0.01, 8.1, 12.4], [-2.69, 5.39, 12.46], [0.01, 2.69, 12.41], [3.97, 6.7, 13.85], [-3.97, 4.09, 13.85], [-1.43, 6.7, 13.85], [1.43, 4.09, 13.85], [2.7, 2.7, 15.15], [-5.4, 5.4, 15.15], [-2.7, 2.7, 15.15], [0.0, 5.4, 15.15], [1.31, 1.43, 16.45], [-1.31, 9.36, 16.45], [1.31, 6.82, 16.45], [-1.31, 3.97, 16.45], [0.0, 2.7, 17.84], [-2.7, 5.4, 17.84], [0.0, 8.09, 17.84], [2.7, 5.4, 17.84], [1.27, 4.0, 19.23], [-1.27, 6.79, 19.23], [1.27, 9.4, 19.23], [-1.27, 1.39, 19.23], [0.0, 0.0, 20.53], [-2.7, 8.09, 20.53], [0.0, 5.4, 20.53], [-2.7, 2.7, 20.53], [4.0, 4.13, 21.83], [-4.0, 6.67, 21.83], [-1.39, 4.13, 21.83], [1.39, 6.67, 21.83], [2.7, 5.4, 23.22], [0.0, 8.09, 23.22], [-2.7, 5.4, 23.22], [0.0, 2.7, 23.22], [3.97, 6.7, 24.62], [-3.97, 4.09, 24.62], [-1.43, 6.7, 24.62], [1.43, 4.09, 24.62], [2.7, 2.7, 25.92], [-5.4, 5.4, 25.92], [-2.7, 2.7, 25.92], [0.0, 5.4, 25.92], [1.31, 1.43, 27.22], [-1.31, 9.36, 27.22], [1.31, 6.82, 27.22], [-1.31, 3.97, 27.22], [0.02, 2.72, 28.61], [-2.71, 5.38, 28.63], [0.02, 8.11, 28.62], [2.73, 5.45, 28.62], [1.29, 4.06, 29.95], [-1.23, 6.75, 29.99], [1.25, 9.41, 30.05], [-1.28, 1.47, 30.01], [0.01, 0.1, 31.33], [-2.64, 7.95, 31.36], [0.11, 5.42, 31.38], [2.69, 8.08, 31.43], [-6.64, 14.83, 32.5], [-3.99, 6.54, 32.64], [-1.27, 4.09, 32.57], [1.05, 7.04, 32.6], [-2.58, 5.31, 33.95], [2.35, 3.45, 34.12], [-5.52, 8.22, 8.2], [-7.41, 10.21, 7.28], [-3.95, 9.63, 8.4], [-6.6, 12.22, 8.48], [-9.45, 9.47, 8.5], [-1.45, 11.98, 8.4], [-5.36, 5.5, 9.67], [2.67, 2.72, 9.57], [-5.42, 10.74, 9.73], [-2.78, 13.36, 9.66], [-1.37, 9.55, 11.02], [-9.35, 12.08, 11.07], [-6.85, 9.47, 11.09], [-4.02, 11.98, 11.11], [-2.66, 10.75, 12.45], [-5.4, 13.5, 12.4], [-8.09, 10.79, 12.46], [-5.39, 8.09, 12.41], [-1.43, 12.1, 13.85], [-9.36, 9.49, 13.85], [-6.82, 12.1, 13.85], [-3.97, 9.49, 13.85], [-2.7, 8.09, 15.15], [0.0, 0.0, 15.15], [-8.09, 8.09, 15.15], [-5.4, 10.79, 15.15], [-4.09, 6.82, 16.45], [-6.7, 14.76, 16.45], [-4.09, 12.22, 16.45], [-6.7, 9.36, 16.45], [-5.4, 8.09, 17.84], [-8.09, 10.79, 17.84], [-5.4, 13.49, 17.84], [-2.7, 10.79, 17.84], [-4.13, 9.4, 19.23], [-6.67, 12.18, 19.23], [-4.13, 14.79, 19.23], [-6.67, 6.79, 19.23], [-5.4, 5.4, 20.53], [2.7, 2.7, 20.53], [-5.4, 10.79, 20.53], [-8.09, 8.09, 20.53], [-1.39, 9.52, 21.83], [-9.4, 12.06, 21.83], [-6.79, 9.52, 21.83], [-4.0, 12.06, 21.83], [-2.7, 10.79, 23.22], [-5.4, 13.49, 23.22], [-8.09, 10.79, 23.22], [-5.4, 8.09, 23.22], [-1.43, 12.1, 24.62], [-9.36, 9.49, 24.62], [-6.82, 12.1, 24.62], [-3.97, 9.49, 24.62], [-2.7, 8.09, 25.92], [0.0, 0.0, 25.92], [-8.09, 8.09, 25.92], [-5.4, 10.79, 25.92], [-4.09, 6.82, 27.22], [-6.7, 14.76, 27.22], [-4.09, 12.22, 27.22], [-6.7, 9.36, 27.22], [-5.41, 8.07, 28.62], [-8.11, 10.77, 28.6], [-5.36, 13.52, 28.59], [-2.71, 10.76, 28.62], [-4.1, 9.33, 30.03], [-6.59, 12.11, 29.92], [-4.14, 14.82, 30.03], [-6.7, 6.77, 30.01], [-0.07, 10.76, 31.37], [-7.96, 13.56, 31.12], [-5.51, 10.66, 31.35], [-2.74, 13.42, 31.33], [-1.56, 9.59, 32.63], [1.35, 1.57, 32.47], [-6.63, 9.12, 32.67], [-4.37, 12.38, 32.67], [-7.98, 10.79, 32.62], [-4.01, 10.06, 33.52], [2.46, 3.13, 46.48], [2.97, 5.31, 45.33], [0.52, 5.07, 44.78], [3.8, 4.49, 43.19], [-0.15, 5.74, 42.32], [2.21, 6.08, 41.43], [2.66, 2.93, 40.06], [3.0, 5.28, 39.17], [0.65, 4.92, 38.26], [3.82, 4.62, 36.84], [-0.23, 5.72, 36.09], [1.85, 6.33, 34.81], [-4.74, 10.33, 46.48], [-4.22, 12.5, 45.33], [-6.67, 12.26, 44.78], [-3.4, 11.69, 43.19], [-7.34, 12.93, 42.32], [-4.98, 13.27, 41.43], [-4.52, 10.12, 40.04], [-4.19, 12.47, 39.15], [-6.56, 12.18, 38.26], [-3.47, 11.82, 36.76], [-7.36, 13.02, 36.06], [-5.12, 13.5, 35.02], [-1.14, 6.73, 46.48], [-0.62, 8.91, 45.33], [-3.08, 8.66, 44.78], [0.2, 8.09, 43.19], [-3.75, 9.34, 42.32], [-1.39, 9.68, 41.43], [-0.94, 6.51, 40.05], [-0.61, 8.88, 39.16], [-2.96, 8.56, 38.23], [0.21, 8.03, 36.87], [-3.73, 9.41, 35.95], [-1.33, 9.78, 35.21], [-0.24, 0.43, 46.48], [0.28, 2.61, 45.33], [-2.18, 2.37, 44.78], [1.1, 1.8, 43.19], [-2.85, 3.04, 42.32], [-0.49, 3.38, 41.43], [-0.05, 0.23, 40.08], [0.31, 2.57, 39.18], [-2.05, 2.24, 38.27], [1.06, 1.8, 36.86], [-2.87, 3.02, 36.06], [-0.68, 3.51, 35.0], [-7.44, 7.63, 46.48], [-6.92, 9.81, 45.33], [-9.37, 9.56, 44.78], [-6.1, 8.99, 43.19], [-10.04, 10.24, 42.32], [-7.68, 10.58, 41.43], [-7.24, 7.43, 40.06], [-6.87, 9.8, 39.16], [-9.24, 9.44, 38.34], [-6.14, 9.06, 36.82], [-10.0, 10.24, 36.16], [-7.82, 10.73, 35.18], [-3.84, 4.03, 46.48], [-3.32, 6.21, 45.33], [-5.77, 5.97, 44.78], [-2.5, 5.39, 43.19], [-6.44, 6.64, 42.32], [-4.09, 6.98, 41.43], [-3.63, 3.83, 40.05], [-3.31, 6.2, 39.14], [-5.67, 5.85, 38.31], [-2.56, 5.37, 36.79], [-6.46, 6.66, 36.11], [-4.27, 7.09, 35.13]], "relaxed_positions_A": [[-0.12, 2.83, 8.2], [-2.01, 4.81, 7.28], [1.45, 4.24, 8.4], [-1.2, 6.82, 8.48], [-4.05, 4.08, 8.5], [3.94, 6.59, 8.4], [0.04, 0.1, 9.67], [-2.72, 8.12, 9.57], [-0.03, 5.34, 9.73], [2.62, 7.96, 9.66], [4.02, 4.16, 11.02], [-3.95, 6.68, 11.07], [-1.45, 4.07, 11.09], [1.37, 6.59, 11.11], [2.74, 5.36, 12.45], [-0.01, 8.1, 12.4], [-2.69, 5.39, 12.46], [0.01, 2.69, 12.41], [3.97, 6.7, 13.85], [-3.97, 4.09, 13.85], [-1.43, 6.7, 13.85], [1.43, 4.09, 13.85], [2.7, 2.7, 15.15], [-5.4, 5.4, 15.15], [-2.7, 2.7, 15.15], [0.0, 5.4, 15.15], [1.31, 1.43, 16.45], [-1.31, 9.36, 16.45], [1.31, 6.82, 16.45], [-1.31, 3.97, 16.45], [0.0, 2.7, 17.84], [-2.7, 5.4, 17.84], [0.0, 8.09, 17.84], [2.7, 5.4, 17.84], [1.27, 4.0, 19.23], [-1.27, 6.79, 19.23], [1.27, 9.4, 19.23], [-1.27, 1.39, 19.23], [0.0, 0.0, 20.53], [-2.7, 8.09, 20.53], [0.0, 5.4, 20.53], [-2.7, 2.7, 20.53], [4.0, 4.13, 21.83], [-4.0, 6.67, 21.83], [-1.39, 4.13, 21.83], [1.39, 6.67, 21.83], [2.7, 5.4, 23.22], [0.0, 8.09, 23.22], [-2.7, 5.4, 23.22], [0.0, 2.7, 23.22], [3.97, 6.7, 24.62], [-3.97, 4.09, 24.62], [-1.43, 6.7, 24.62], [1.43, 4.09, 24.62], [2.7, 2.7, 25.92], [-5.4, 5.4, 25.92], [-2.7, 2.7, 25.92], [0.0, 5.4, 25.92], [1.31, 1.43, 27.22], [-1.31, 9.36, 27.22], [1.31, 6.82, 27.22], [-1.31, 3.97, 27.22], [0.02, 2.73, 28.61], [-2.72, 5.37, 28.62], [0.01, 8.11, 28.62], [2.73, 5.44, 28.61], [1.29, 4.05, 29.96], [-1.23, 6.74, 29.98], [1.25, 9.4, 30.05], [-1.27, 1.47, 30.0], [0.0, 0.11, 31.32], [-2.65, 7.88, 31.39], [0.08, 5.41, 31.37], [2.69, 8.05, 31.42], [-6.62, 14.81, 32.5], [-4.01, 6.49, 32.69], [-1.27, 4.06, 32.57], [1.03, 7.03, 32.59], [-2.71, 5.13, 33.99], [2.34, 3.47, 34.13], [-5.52, 8.22, 8.2], [-7.41, 10.21, 7.28], [-3.95, 9.63, 8.4], [-6.6, 12.22, 8.48], [-9.45, 9.47, 8.5], [-1.45, 11.98, 8.4], [-5.36, 5.5, 9.67], [2.67, 2.72, 9.57], [-5.42, 10.74, 9.73], [-2.78, 13.36, 9.66], [-1.37, 9.55, 11.02], [-9.35, 12.08, 11.07], [-6.85, 9.47, 11.09], [-4.02, 11.98, 11.11], [-2.66, 10.75, 12.45], [-5.4, 13.5, 12.4], [-8.09, 10.79, 12.46], [-5.39, 8.09, 12.41], [-1.43, 12.1, 13.85], [-9.36, 9.49, 13.85], [-6.82, 12.1, 13.85], [-3.97, 9.49, 13.85], [-2.7, 8.09, 15.15], [0.0, 0.0, 15.15], [-8.09, 8.09, 15.15], [-5.4, 10.79, 15.15], [-4.09, 6.82, 16.45], [-6.7, 14.76, 16.45], [-4.09, 12.22, 16.45], [-6.7, 9.36, 16.45], [-5.4, 8.09, 17.84], [-8.09, 10.79, 17.84], [-5.4, 13.49, 17.84], [-2.7, 10.79, 17.84], [-4.13, 9.4, 19.23], [-6.67, 12.18, 19.23], [-4.13, 14.79, 19.23], [-6.67, 6.79, 19.23], [-5.4, 5.4, 20.53], [2.7, 2.7, 20.53], [-5.4, 10.79, 20.53], [-8.09, 8.09, 20.53], [-1.39, 9.52, 21.83], [-9.4, 12.06, 21.83], [-6.79, 9.52, 21.83], [-4.0, 12.06, 21.83], [-2.7, 10.79, 23.22], [-5.4, 13.49, 23.22], [-8.09, 10.79, 23.22], [-5.4, 8.09, 23.22], [-1.43, 12.1, 24.62], [-9.36, 9.49, 24.62], [-6.82, 12.1, 24.62], [-3.97, 9.49, 24.62], [-2.7, 8.09, 25.92], [0.0, 0.0, 25.92], [-8.09, 8.09, 25.92], [-5.4, 10.79, 25.92], [-4.09, 6.82, 27.22], [-6.7, 14.76, 27.22], [-4.09, 12.22, 27.22], [-6.7, 9.36, 27.22], [-5.41, 8.08, 28.62], [-8.12, 10.76, 28.59], [-5.35, 13.53, 28.59], [-2.73, 10.75, 28.62], [-4.1, 9.3, 30.05], [-6.59, 12.11, 29.89], [-4.13, 14.81, 30.04], [-6.69, 6.76, 29.99], [-0.11, 10.75, 31.38], [-7.95, 13.54, 31.1], [-5.5, 10.65, 31.32], [-2.72, 13.4, 31.34], [-1.56, 9.55, 32.66], [1.38, 1.54, 32.47], [-6.59, 9.12, 32.68], [-4.36, 12.33, 32.63], [-7.95, 10.77, 32.63], [-3.99, 10.06, 33.54], [2.44, 3.16, 46.49], [2.96, 5.34, 45.34], [0.51, 5.1, 44.79], [3.79, 4.53, 43.2], [-0.16, 5.77, 42.34], [2.2, 6.11, 41.44], [2.65, 2.96, 40.09], [3.01, 5.32, 39.2], [0.66, 4.96, 38.27], [3.85, 4.61, 36.91], [-0.2, 5.77, 36.11], [1.86, 6.38, 34.81], [-4.75, 10.36, 46.49], [-4.23, 12.53, 45.34], [-6.68, 12.29, 44.79], [-3.41, 11.72, 43.2], [-7.35, 12.97, 42.34], [-5.0, 13.3, 41.44], [-4.54, 10.17, 40.07], [-4.2, 12.51, 39.17], [-6.56, 12.21, 38.29], [-3.48, 11.86, 36.74], [-7.35, 13.05, 36.09], [-5.15, 13.58, 34.95], [-1.15, 6.76, 46.49], [-0.63, 8.94, 45.34], [-3.09, 8.7, 44.79], [0.19, 8.12, 43.2], [-3.76, 9.37, 42.34], [-1.4, 9.71, 41.44], [-0.94, 6.54, 40.07], [-0.61, 8.92, 39.17], [-2.98, 8.6, 38.26], [0.24, 8.06, 36.9], [-3.71, 9.42, 35.97], [-1.34, 9.83, 35.26], [-0.25, 0.46, 46.49], [0.27, 2.64, 45.34], [-2.19, 2.4, 44.79], [1.09, 1.83, 43.2], [-2.86, 3.07, 42.34], [-0.5, 3.41, 41.44], [-0.04, 0.27, 40.1], [0.3, 2.62, 39.19], [-2.04, 2.28, 38.25], [1.08, 1.83, 36.9], [-2.85, 3.09, 36.02], [-0.63, 3.59, 34.98], [-7.45, 7.66, 46.49], [-6.93, 9.84, 45.34], [-9.38, 9.59, 44.79], [-6.11, 9.02, 43.2], [-10.05, 10.27, 42.34], [-7.69, 10.61, 41.44], [-7.25, 7.48, 40.1], [-6.89, 9.84, 39.17], [-9.25, 9.47, 38.33], [-6.14, 9.08, 36.83], [-10.01, 10.29, 36.16], [-7.81, 10.77, 35.18], [-3.85, 4.06, 46.49], [-3.33, 6.24, 45.34], [-5.78, 6.0, 44.79], [-2.51, 5.42, 43.2], [-6.45, 6.67, 42.34], [-4.1, 7.01, 41.44], [-3.63, 3.85, 40.06], [-3.32, 6.23, 39.16], [-5.68, 5.89, 38.34], [-2.52, 5.41, 36.85], [-6.45, 6.69, 36.15], [-4.28, 7.11, 35.14]], "largest_force_eV_per_A": 0.062}, "notes_on_the_results": {"known_limit": "Against measurements of liquid metals on crystals with a gap, this method's works of separation did worse than predicting no change. They are those of ideal, clean faces, and can be many times the measured ones, above all on diamond, SiC and nitrides. Our DFT code often warns that a k-mesh, which is shifted off Γ, lacks the crystal's symmetry. For 107 bulk crystals with that warning, the HSE06 gaps were within 0.1 eV of VASP's. Its effect on the slabs is untested. ", "warnings": ["Alone, the slab of Cu₂ZnSnS₄ has states deep in its gap, as a face that isn't fully reconstructed does. Its bare levels, the dipole and the work may therefore be far from a real surface's, and so may the line-up where the crystals hardly bond.", "The joined cell has rearranged, moving an atom of Sn in Cu₂ZnSnS₄ by 2.5 Å, and another search could end elsewhere.", "Alone, the slab of Cu₂ZnSnS₄ has rearranged, moving an atom of Sn by 1.7 Å. Its bare levels are that slab's, and the work is measured against it."]}, "run_times": ["structure search with the learned potential PET-MAD and D3 (232 atoms): 426 s on 16 vCPUs (Intel Xeon).", "r²SCAN+rVV10 potentials and edges of a bulk crystal in our DFT code (8 atoms): 14 s on 16 vCPUs (AMD EPYC).", "HSE06 band edges of a bulk crystal in our DFT code (8 atoms): 19 s on 16 vCPUs (AMD EPYC).", "r²SCAN+rVV10 relaxation of a slab in our DFT code, 5 runs (72 to 232 atoms): 183 to 1,446 s each on 16 vCPUs (AMD EPYC, Intel Xeon).", "r²SCAN+rVV10 single point of a slab in our DFT code, 2 runs (232 atoms): 277 to 697 s each on 60 vCPUs (AMD EPYC, Intel Xeon).", "r²SCAN+rVV10 single point of a slab in our DFT code, 3 runs (72 to 160 atoms): 83 to 457 s each on 16 vCPUs (AMD EPYC, Intel Xeon)."]}